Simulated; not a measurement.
{"series": "Adsorption of fluorinating gases on hydroxylated bixbyite In₂O₃(111), with 3.4 bridging OH per nm²", "what_changes": "the gas", "about": "These values are gathered from the members' own records, and the series may have further members that aren't given here. A pair of members is compared in the methods that have both. The methods disagree on it if two put it in opposite orders, each by more than any stated margin, and it's otherwise too close to tell if one is within that margin. Signs are counted likewise. A percentage is null where the mean size is within the margin. Agreement between methods doesn't show that they're right.", "quantities": [{"quantity": "adsorption energy, in eV", "methods_and_checks": ["Plane-wave PAW DFT, with one adsorbate in a periodic slab's cell. A learned potential proposed the poses, r²SCAN+rVV10 relaxed the best, and the other functionals took its lowest structure, which they relaxed again on metals and left as it was elsewhere, so another form may be lower in them. Each value is for the lowest structure found in which the adsorbate stays whole, counted from the clean slab and the free adsorbate, and is negative for binding. A member that reacted in every start, or in effect in its lowest structure, is missing. Reactions weren't searched for and no barrier was calculated, so a member with no remark on a lower product may be only metastable too. Members can also differ in their cell, as each one's coverage shows, and unlike surfaces in their slab's thickness and in how fully they're ended."], "members": [{"member": "HF", "note": "0.6 per nm²; hydrogen-bonded; the search also met a lower product of a reaction, at -1.57 eV in r²SCAN+rVV10; its class is unchecked against measurements", "r²SCAN+rVV10": -1.03, "rev-vdW-DF2": -0.93, "RPBE-D3": -0.85, "HSE06-D3": -0.96, "ωB97M-V": -0.92}, {"member": "F2", "note": "0.6 per nm²; F bonded to the surface's In at 2.39 Å, hydrogen-bonded, with 1 F–F bond much stretched; the search also met a lower product of a reaction, at -3.78 eV in r²SCAN+rVV10; its class is unchecked against measurements; its own record has a doubt", "r²SCAN+rVV10": -0.7, "rev-vdW-DF2": -0.76, "RPBE-D3": -0.56, "HSE06-D3": 0.0, "ωB97M-V": 0.33}, {"member": "NF3", "note": "0.6 per nm²; N partly bonded to the surface's In at 2.77 Å; the search also met a lower product of a reaction, at -5.50 eV in r²SCAN+rVV10; its class is unchecked against measurements", "r²SCAN+rVV10": -0.4, "rev-vdW-DF2": -0.24, "RPBE-D3": -0.15, "HSE06-D3": -0.27, "ωB97M-V": -0.38}, {"member": "SF6", "note": "0.6 per nm²; no bond to the surface; its class is unchecked against measurements", "r²SCAN+rVV10": -0.41, "rev-vdW-DF2": -0.25, "RPBE-D3": -0.25, "HSE06-D3": -0.37, "ωB97M-V": -0.4}, {"member": "ClF3", "note": "0.6 per nm²; F bonded to the surface's In at 2.12 Å, hydrogen-bonded, with 1 Cl–F bond much stretched; the search also met a lower product of a reaction, at -3.05 eV in r²SCAN+rVV10; its class is unchecked against measurements; its own record has a doubt", "r²SCAN+rVV10": -1.88, "rev-vdW-DF2": -1.65, "RPBE-D3": -1.44, "HSE06-D3": -1.62, "ωB97M-V": -1.56}, {"member": "XeF2", "note": "0.6 per nm²; F partly bonded to the surface's In at 2.42 Å; the search also met a lower product of a reaction, at -1.95 eV in r²SCAN+rVV10; its class is unchecked against measurements", "r²SCAN+rVV10": -0.74, "rev-vdW-DF2": -0.56, "RPBE-D3": -0.49, "HSE06-D3": -0.67, "ωB97M-V": -0.73}], "agreement": {"margin": 0.05, "all methods": {"on_each_member's_sign": {"agree": 5, "disagree": 1}, "on_each_pair's_order": {"agree": 11, "disagree": 3, "too_close_to_tell": 1}}, "rev-vdW-DF2 against r²SCAN+rVV10": {"on_each_member's_sign": {"agree": 6, "disagree": 0}, "on_each_pair's_order": {"agree": 13, "disagree": 0, "too_close_to_tell": 2}, "mean_difference": 0.128, "mean_absolute_difference_as_percent_of_the_mean_size": 17.2, "mean_absolute_difference_in_changes_between_members_as_percent_of_their_mean_size": 18.2}, "RPBE-D3 against r²SCAN+rVV10": {"on_each_member's_sign": {"agree": 6, "disagree": 0}, "on_each_pair's_order": {"agree": 13, "disagree": 0, "too_close_to_tell": 2}, "mean_difference": 0.237, "mean_absolute_difference_as_percent_of_the_mean_size": 27.5, "mean_absolute_difference_in_changes_between_members_as_percent_of_their_mean_size": 19.8}, "HSE06-D3 against r²SCAN+rVV10": {"on_each_member's_sign": {"agree": 5, "disagree": 0, "too_close_to_tell": 1}, "on_each_pair's_order": {"agree": 11, "disagree": 2, "too_close_to_tell": 2}, "mean_difference": 0.212, "mean_absolute_difference_as_percent_of_the_mean_size": 24.6, "mean_absolute_difference_in_changes_between_members_as_percent_of_their_mean_size": 42.3}, "ωB97M-V against r²SCAN+rVV10": {"on_each_member's_sign": {"agree": 5, "disagree": 1}, "on_each_pair's_order": {"agree": 11, "disagree": 2, "too_close_to_tell": 2}, "mean_difference": 0.25, "mean_absolute_difference_as_percent_of_the_mean_size": 29.1, "mean_absolute_difference_in_changes_between_members_as_percent_of_their_mean_size": 65.8}}}]}